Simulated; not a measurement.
{"formula": "Ba2Al3O6F", "space_group": "P-1", "property": "effective masses", "method": {"name": "r²SCAN without spin–orbit coupling or phonons, as the bare bands' conductivity masses, averaged over each edge's carriers at 300 K", "program": "The DFT code and BoltzTraP2 26.3.1", "known_error": "We have no test on bands as narrow as its holes', whose masses depend strongly on the functional, and whose real carriers often hop as small polarons, while in our tests the electrons' masses of 12 semiconductors were 8% off HSE06's."}, "notes": ["A carrier's mass is the harmonic mean over directions.", "The distance to the next band is the least at one k-point, among the states within 0.1 eV of the edge.", "A density-of-states mass gives the effective density of states at 300 K, and can lie under the conductivity mass where a band isn't parabolic.", "Coordinates of k are in the reciprocal axes of the conventional cell.", "The remaining notes are on the crystal's structure and ground state.", "The gap in r²SCAN is typically 20 to 30% too narrow, by our tests."], "values": {"electron_mass_mₑ": 0.47, "electron_masses_by_direction_mₑ": {"at 13° from [01−1]": 0.45, "at 14° from [011]": 0.47, "at 15° from a": 0.5}, "electron_density_of_states_mass_mₑ": 0.46, "effective_density_of_conduction_states_at_300_K_per_cm3": 7.9e+18, "conduction_bottom_at": "Γ", "distance_to_the_next_conduction_band_eV": 0.62, "hole_mass_mₑ": 8.2, "hole_masses_by_direction_mₑ": {"along b": 6.2, "at 4° from the normal to the ab plane": 7.1, "at 14° from a": 16}, "hole_density_of_states_mass_mₑ": 7.1, "effective_density_of_valence_states_at_300_K_per_cm3": 4.7e+20, "valence_top_at": "near k = (0.3, 0.19, 0.24)", "distance_to_the_next_valence_band_eV": 0.04}, "structure": {"cell": {"a": 7.512, "b": 10.818, "c": 10.923, "alpha": 114.02, "beta": 103.08, "gamma": 103.92}, "sites": [["Ba", "2i", 0.1742, 0.4138, 0.368], ["Ba", "2i", 0.1847, 0.347, 0.9568], ["Ba", "2i", 0.232, 0.9895, 0.9988], ["Ba", "2i", 0.246, 0.0494, 0.4159], ["Al", "2i", 0.0403, 0.7541, 0.4609], ["Al", "2i", 0.2814, 0.7064, 0.2434], ["Al", "2i", 0.3366, 0.7213, 0.692], ["Al", "2i", 0.3511, 0.687, 0.9659], ["Al", "2i", 0.3884, 0.0319, 0.7272], ["Al", "2i", 0.4209, 0.4597, 0.7095], ["O", "2i", 0.0877, 0.7318, 0.3046], ["O", "2i", 0.1312, 0.6568, 0.5365], ["O", "2i", 0.1471, 0.9411, 0.5954], ["O", "2i", 0.1967, 0.6527, 0.0574], ["O", "2i", 0.215, 0.3042, 0.5733], ["O", "2i", 0.2511, 0.7314, 0.8334], ["O", "2i", 0.3588, 0.5746, 0.2678], ["O", "2i", 0.4044, 0.532, 0.8802], ["O", "2i", 0.4258, 0.1614, 0.9047], ["O", "2i", 0.448, 0.5915, 0.6506], ["O", "2i", 0.4695, 0.8795, 0.3407], ["O", "2i", 0.4838, 0.9004, 0.7413], ["F", "2i", 0.0303, 0.9502, 0.1569], ["F", "2i", 0.1307, 0.2148, 0.1221]], "relaxed_in": "r²SCAN", "starting_structure": "a guess, made by putting other elements into another crystal's structure, and relaxing or resizing it with learned potentials"}, "ground_state": {"method": "r²SCAN", "program": "dft", "energy_above_hull_meV_per_atom": 2, "magnetic_order": "none"}, "run_times": {"this_property": ["r²SCAN single point with band energies, 6 runs (48 atoms, 18 k-points): from 13 s (bands at 1 k-point) to 1.8 min (bands at 320 k-points) on 16 vCPUs (AMD EPYC), summing to 7.0 min.", "BoltzTraP2, band interpolation and Boltzmann transport (48 atoms, 11 bands, 507 irreducible k-points): 7 s on 4 vCPUs (AMD EPYC).", "Together these used 1.9 vCPU-hours."]}}